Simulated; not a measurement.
{"material": "Fm-3m TiN(100) on P4₂/m PdS(001)", "family": "metals on semiconductors and insulators", "design": {"substrate": "PdS", "film": "TiN", "fit": 1}, "method": "One abrupt interface between two stoichiometric slabs in vacuum, at 0 K, with the film strained to the substrate. Indices are on the axes of each space group's standard setting. Each crystal was relaxed beforehand in r²SCAN+rVV10 in VASP. The learned potential PET-MAD ranked its faces and endings, and with D3 chose the arrangement, and but for magnetic metals and some other magnets set the film's thinning and inner displacements and each slab's far face, which DFT holds as they are. r²SCAN+rVV10 in our DFT code (PAW, 480 eV, dipole correction) relaxed up to 6 Å on each side of the interface, and the same atoms of each slab alone, for up to three pairs of endings. The values are those of the pair with the highest work of separation less the cost of its two cuts, which is the potential's less what the bare slabs gain in DFT. Band edges are those of the unstrained bulk crystals in HSE06, plus any spin–orbit shift from r²SCAN in VASP, lined up by the atoms' potentials in each slab's middle, and followed to the interface along any field there.", "check_against_measurements": {"summary": "The barriers were compared with published measurements on 249 pairs, whatever face was measured and with a pair's two barriers related by its measured gap, and were 0.45 eV off for electrons and 0.53 for holes (root mean square), with the largest misses on wide gaps. Their differences between two substrates under one metal beat predicting none, though for electrons only narrowly without the gaps of over 5 eV, but those between two metals on one substrate didn't: they were 0.44 eV off against 0.38, though 70% of those measured at 0.2 eV or more had the right sign. The works were compared with those of 62 pairs, mostly from liquid drops on ceramics or glass and then raised by 28% (the median by which the solid metals' calculated surface energies exceed their liquids' measured surface tensions), and were 0.76 J/m² too high on average, most of all on nitrides, SiC and diamond, and their differences were worse than predicting none (1.04 against 0.54 J/m²). The dipole is unchecked. Where two metals' barriers were calculated to differ by 0.65 eV or more, the measured difference was typically a third of that, so a ranking of metals is the calculation's, and may not hold in real contacts. The 25 electron barriers that were calculated at 0.6 eV or less, with 1.5 eV or more for holes, were 0.5 eV too low on average. About a fifth of the library was added after this comparison: most of its magnets, ordered alloys and semimetals, every crystal of over 24 atoms, and those with Pr, Nd or a noble gas. Eleven electron barriers with those metals, seven of them Cr's, were then 0.77 eV off, or 0.43 without Cr on BN, which was 2.2 eV too low. Three more were stopped unfinished.", "properties": {"electron barrier": {"bar": "missed, with an error in a change of substrate of 0.63 eV, against a bar of 0.40 and 1.31 for predicting no change", "least_change_taken_as_resolved": "0.65 eV"}, "hole barrier": {"bar": "missed, with an error in a change of substrate of 0.80 eV, against a bar of 0.40 and 1.71 for predicting no change", "least_change_taken_as_resolved": "0.8 eV"}}, "failed": {"a barrier's change between two metals on one substrate": "an error of 0.44 eV, against a bar of 0.40 and 0.38 for predicting no change", "work of separation": "an error in a change of 1.04 J/m², against a bar of 0.45 and 0.54 for predicting no change"}}, "known_limit": "Against measurements of liquid metals on crystals with a gap, this method's works of separation did worse than predicting no change. They are those of ideal, clean faces, and can be many times the measured ones, above all on diamond, SiC and nitrides.", "warnings": ["Nothing tests how far the two crystals would react in time, or whether this interface could be grown. Other faces, endings or oxygen contents can give very different values."], "caution": "Some of these results are doubtful; see the notes after them.", "substrate": {"formula": "PdS", "space_group": "P4_2/m", "lattice_lengths_A": [6.448, 6.448, 6.615], "face": "(001)", "cells_in_the_ending": 2, "outer_planes_before_relaxing": "Pd₃, Pd₂S₈ at 1.7 Å", "on_the_relaxed_bare_face": "each element's outermost atom lies at a depth of 0.0 Å for Pd and 0.3 Å for S", "hse06_gap_eV": 0.88, "r2scan_rvv10_gap_without_spin_orbit_coupling_eV": 0.17, "spin_orbit_coupling_included": true, "bare_ionisation_energy_eV": 6.24, "bare_electron_affinity_eV": 5.36}, "film": {"formula": "TiN", "space_group": "Fm-3m", "lattice_lengths_A": [4.233, 4.233, 4.233], "face": "(100)", "cells_in_the_ending": 1, "outer_planes_before_relaxing": "TiN, TiN at 2.1 Å", "on_the_relaxed_bare_face": "each element's outermost atom lies at a depth of 0.0 Å for N and 0.2 Å for Ti", "note": "The lattice lengths are the unstrained crystal's, and the bare levels the strained film's.", "bare_work_function_eV": 2.86}, "fit": "9 cells of TiN(100) on 2 of PdS(001), with [01-1] along [110], in 83.1 Å² and 220 atoms; the film is strained by +1.6% and +1.6% in the plane and −0.4% along its normal", "values": {"electron_barrier_eV": -0.08, "hole_barrier_eV": 0.96, "work_of_separation_J_per_m2": 1.45, "shortest_distance_across_A": 1.98, "interface_dipole_eV": -2.42}, "standard_errors": {"electron_barrier_eV": 0.2, "hole_barrier_eV": 0.2, "interface_dipole_eV": 0.2}, "definitions": {"electron_barrier_eV": "The substrate's conduction edge less the Fermi level.", "hole_barrier_eV": "The Fermi level less the substrate's valence edge.", "work_of_separation_J_per_m2": "The energy to part the interface into two relaxed slabs, with the film still strained.", "shortest_distance_across_A": "The shortest distance between an atom of the substrate and one of the film.", "interface_dipole_eV": "How far joining raises the film's levels against the substrate's, from where a common vacuum level puts them.", "standard_errors": "Rough allowances for tied endings, a field in a slab, charge in r²SCAN's bands or a semimetal's gap on the k-mesh. They aren't statistical, and leave out the method's own error."}, "search": ["the learned potential PET-MAD, with D3's dispersion, relaxed 32 placings, and has a work of separation of 1.52 J/m² for this one", "PdS(001) is made neutral by a partly filled outer plane, and ends, before relaxing and in 2 cells of its face, in Pd₃, Pd₂S₈ at 1.7 Å", "TiN ends, before relaxing and in one cell of its face, in TiN, TiN at 2.1 Å"], "other_endings": [], "bonding": "shortest distance across 1.98 Å (N–Pd, the film's atom first); contacts within 1.17 times their covalent radii and 0.7 Å of both atoms' shortest: N–Pd 1.2 per nm² at 1.98 Å, Ti–S 4.8 per nm² at 2.50–2.85 Å, Ti–Pd 6.0 per nm² at 2.71–3.34 Å", "structure": {"cell_A": [[6.448, 6.448, 0.0], [-6.448, 6.448, 0.0], [0.0, 0.0, 48.0]], "symbols": "Pd Pd Pd S S S S Pd Pd S S S S Pd Pd Pd Pd Pd Pd S S S S Pd Pd S S S S Pd Pd Pd Pd Pd Pd S S S S Pd Pd S S S S Pd Pd Pd Pd Pd Pd S S S S Pd Pd S S S S Pd Pd Pd Pd Pd Pd S S S S Pd Pd S S S S Pd Pd Pd Pd Pd Pd S S S S Pd Pd S S S S Pd Pd Pd Pd Pd Pd S S S S Pd Pd S S S S Pd Pd Pd Ti N Ti N Ti N Ti N Ti N Ti N Ti N Ti N Ti N Ti N Ti N Ti N Ti N Ti N Ti N Ti N Ti N Ti N Ti N Ti N Ti N Ti N Ti N Ti N Ti N Ti N Ti N Ti N Ti N Ti N Ti N Ti N Ti N Ti N Ti N Ti N Ti N Ti N Ti N Ti N Ti N Ti N Ti N Ti N Ti N Ti N Ti N Ti N Ti N Ti N Ti N Ti N Ti N Ti N", "substrate_atoms": 112, "positions_from_the_learned_potential_A": [[3.25, 3.26, 7.2], [-2.42, 5.81, 6.84], [-3.04, 3.17, 7.25], [2.31, 5.37, 7.43], [-1.88, 7.77, 7.71], [-4.46, 5.19, 7.56], [4.33, 7.51, 7.53], [-0.01, 0.05, 7.66], [0.21, 6.35, 7.59], [1.32, 1.99, 7.82], [-1.2, 10.93, 7.81], [1.33, 8.43, 7.82], [-0.84, 4.19, 7.26], [0.03, 9.65, 9.34], [3.51, 4.94, 9.4], [-3.45, 8.02, 9.46], [0.0, 3.24, 9.25], [-3.1, 4.89, 9.43], [3.01, 7.95, 9.43], [-1.2, 10.89, 10.9], [1.19, 2.03, 10.88], [-1.25, 4.44, 10.83], [1.23, 8.42, 10.91], [-6.44, 6.45, 11.06], [-0.01, 6.42, 11.04], [-1.98, 7.68, 11.21], [1.99, 5.21, 11.18], [4.48, 7.67, 11.21], [-4.46, 5.21, 11.22], [3.22, 6.45, 12.7], [1.66, 3.43, 12.7], [-1.66, 9.47, 12.7], [-3.22, 6.45, 12.7], [1.66, 9.87, 12.7], [-1.66, 3.02, 12.7], [1.98, 5.2, 14.22], [-1.98, 7.69, 14.22], [-4.46, 5.2, 14.22], [4.46, 7.69, 14.22], [0.0, 0.0, 14.36], [0.0, 6.45, 14.36], [1.25, 1.98, 14.49], [-1.25, 10.91, 14.49], [1.25, 8.43, 14.49], [-1.25, 4.46, 14.49], [-0.0, 9.67, 16.01], [3.43, 4.79, 16.01], [-3.43, 8.11, 16.01], [0.0, 3.22, 16.01], [-3.02, 4.79, 16.01], [3.02, 8.11, 16.01], [-1.25, 10.91, 17.52], [1.25, 1.98, 17.52], [-1.25, 4.46, 17.52], [1.25, 8.43, 17.52], [0.0, 0.0, 17.66], [0.0, 6.45, 17.66], [-1.98, 7.69, 17.8], [1.98, 5.2, 17.8], [4.46, 7.69, 17.8], [-4.46, 5.2, 17.8], [3.22, 6.45, 19.32], [1.66, 3.43, 19.32], [-1.66, 9.47, 19.32], [-3.22, 6.45, 19.32], [1.66, 9.87, 19.32], [-1.66, 3.02, 19.32], [1.98, 5.2, 20.83], [-1.98, 7.69, 20.83], [-4.46, 5.2, 20.83], [4.46, 7.69, 20.83], [0.0, 0.0, 20.97], [0.0, 6.45, 20.97], [1.25, 1.98, 21.11], [-1.25, 10.91, 21.11], [1.25, 8.43, 21.11], [-1.25, 4.46, 21.11], [-0.0, 9.67, 22.62], [3.43, 4.79, 22.62], [-3.43, 8.11, 22.62], [0.0, 3.22, 22.62], [-3.02, 4.79, 22.62], [3.02, 8.11, 22.62], [-1.24, 10.83, 24.21], [1.23, 1.92, 24.04], [-1.24, 4.5, 24.09], [1.23, 8.49, 24.21], [0.04, 12.81, 24.3], [-0.05, 6.52, 24.29], [-2.05, 7.68, 24.57], [1.95, 5.31, 24.31], [4.49, 7.61, 24.33], [-4.4, 5.18, 24.57], [3.22, 6.44, 25.87], [1.54, 3.49, 25.68], [-1.47, 9.39, 26.06], [-3.19, 6.4, 26.17], [1.5, 9.91, 26.1], [-1.52, 2.93, 25.76], [1.97, 5.19, 27.34], [-1.98, 7.62, 27.84], [-4.4, 5.15, 27.83], [4.49, 7.67, 27.35], [0.0, 12.89, 27.71], [0.01, 6.38, 27.75], [1.46, 1.79, 27.21], [-1.23, 10.93, 28.13], [1.13, 8.49, 28.07], [-1.14, 4.28, 27.6], [3.15, 3.25, 28.06], [0.3, 2.92, 28.83], [3.32, 9.56, 28.16], [4.68, 7.13, 40.99], [2.53, 7.13, 41.16], [2.53, 7.13, 39.01], [4.68, 7.13, 39.03], [4.68, 7.13, 36.94], [2.53, 7.13, 36.91], [2.54, 7.12, 34.81], [4.68, 7.13, 34.84], [4.67, 7.1, 32.72], [2.53, 7.13, 32.7], [2.54, 7.13, 30.69], [4.67, 7.12, 30.64], [0.38, 2.83, 40.99], [-1.76, 2.83, 41.16], [-1.77, 2.83, 39.01], [0.38, 2.83, 39.03], [0.38, 2.83, 36.94], [-1.77, 2.83, 36.91], [-1.78, 2.83, 34.82], [0.38, 2.83, 34.84], [0.37, 2.83, 32.76], [-1.78, 2.83, 32.71], [-1.82, 2.84, 30.68], [0.38, 2.82, 30.82], [2.53, 4.98, 40.99], [0.38, 4.98, 41.16], [0.38, 4.98, 39.01], [2.53, 4.98, 39.03], [2.53, 4.98, 36.94], [0.38, 4.98, 36.91], [0.38, 5.0, 34.82], [2.53, 4.98, 34.84], [2.56, 4.98, 32.72], [0.38, 4.99, 32.71], [0.38, 5.06, 30.69], [2.52, 5.01, 30.65], [0.38, 11.43, 40.99], [4.68, 4.98, 41.16], [4.68, 4.98, 39.01], [0.38, 11.43, 39.03], [0.38, 11.43, 36.94], [4.68, 4.98, 36.91], [4.68, 4.98, 34.81], [0.38, 11.42, 34.84], [0.37, 11.4, 32.72], [4.69, 4.97, 32.68], [4.69, 4.93, 30.52], [0.4, 11.43, 30.66], [-3.91, 7.13, 40.99], [0.38, 0.68, 41.16], [0.38, 0.68, 39.01], [-3.92, 7.13, 39.03], [-3.92, 7.13, 36.94], [0.38, 0.68, 36.91], [0.38, 0.67, 34.82], [-3.92, 7.13, 34.84], [-3.91, 7.11, 32.73], [0.38, 0.67, 32.71], [0.37, 0.62, 30.69], [-3.93, 7.13, 30.63], [-1.77, 9.28, 40.99], [2.53, 2.83, 41.16], [2.53, 2.83, 39.01], [-1.77, 9.28, 39.03], [-1.77, 9.28, 36.94], [2.53, 2.83, 36.91], [2.55, 2.83, 34.82], [-1.76, 9.28, 34.84], [-1.75, 9.28, 32.73], [2.54, 2.83, 32.72], [2.56, 2.8, 30.7], [-1.76, 9.25, 30.68], [2.53, 9.28, 40.99], [0.38, 9.28, 41.16], [0.38, 9.28, 39.01], [2.53, 9.28, 39.03], [2.53, 9.28, 36.94], [0.38, 9.28, 36.91], [0.38, 9.28, 34.81], [2.53, 9.28, 34.84], [2.52, 9.3, 32.75], [0.38, 9.27, 32.68], [0.39, 9.26, 30.56], [2.54, 9.28, 30.69], [-1.77, 4.98, 40.99], [-3.91, 4.98, 41.16], [-3.92, 4.98, 39.01], [-1.77, 4.98, 39.03], [-1.77, 4.98, 36.94], [-3.92, 4.98, 36.91], [-3.91, 4.99, 34.81], [-1.77, 4.98, 34.84], [-1.79, 5.0, 32.72], [-3.92, 4.98, 32.69], [-3.93, 5.0, 30.61], [-1.78, 5.01, 30.65], [0.38, 7.13, 40.99], [-1.76, 7.13, 41.16], [-1.77, 7.13, 39.01], [0.38, 7.13, 39.03], [0.38, 7.13, 36.94], [-1.77, 7.13, 36.91], [-1.77, 7.13, 34.81], [0.38, 7.13, 34.84], [0.36, 7.15, 32.74], [-1.77, 7.13, 32.69], [-1.78, 7.14, 30.62], [0.38, 7.11, 30.67]], "relaxed_positions_A": [[3.25, 3.26, 7.2], [-2.42, 5.81, 6.84], [-3.04, 3.17, 7.25], [2.31, 5.37, 7.43], [-1.88, 7.77, 7.71], [-4.46, 5.19, 7.56], [4.33, 7.51, 7.53], [-0.01, 0.05, 7.66], [0.21, 6.35, 7.59], [1.32, 1.99, 7.82], [-1.2, 10.93, 7.81], [1.33, 8.43, 7.82], [-0.84, 4.19, 7.26], [0.03, 9.65, 9.34], [3.51, 4.94, 9.4], [-3.45, 8.02, 9.46], [0.0, 3.24, 9.25], [-3.1, 4.89, 9.43], [3.01, 7.95, 9.43], [-1.2, 10.89, 10.9], [1.19, 2.03, 10.88], [-1.25, 4.44, 10.83], [1.23, 8.42, 10.91], [-6.44, 6.45, 11.06], [-0.01, 6.42, 11.04], [-1.98, 7.68, 11.21], [1.99, 5.21, 11.18], [4.48, 7.67, 11.21], [-4.46, 5.21, 11.22], [3.22, 6.45, 12.7], [1.66, 3.43, 12.7], [-1.66, 9.47, 12.7], [-3.22, 6.45, 12.7], [1.66, 9.87, 12.7], [-1.66, 3.02, 12.7], [1.98, 5.2, 14.22], [-1.98, 7.69, 14.22], [-4.46, 5.2, 14.22], [4.46, 7.69, 14.22], [0.0, 0.0, 14.36], [0.0, 6.45, 14.36], [1.25, 1.98, 14.49], [-1.25, 10.91, 14.49], [1.25, 8.43, 14.49], [-1.25, 4.46, 14.49], [0.0, 9.67, 16.01], [3.43, 4.79, 16.01], [-3.43, 8.11, 16.01], [0.0, 3.22, 16.01], [-3.02, 4.79, 16.01], [3.02, 8.11, 16.01], [-1.25, 10.91, 17.52], [1.25, 1.98, 17.52], [-1.25, 4.46, 17.52], [1.25, 8.43, 17.52], [0.0, 0.0, 17.66], [0.0, 6.45, 17.66], [-1.98, 7.69, 17.8], [1.98, 5.2, 17.8], [4.46, 7.69, 17.8], [-4.46, 5.2, 17.8], [3.22, 6.45, 19.32], [1.66, 3.43, 19.32], [-1.66, 9.47, 19.32], [-3.22, 6.45, 19.32], [1.66, 9.87, 19.32], [-1.66, 3.02, 19.32], [1.98, 5.2, 20.83], [-1.98, 7.69, 20.83], [-4.46, 5.2, 20.83], [4.46, 7.69, 20.83], [0.0, 0.0, 20.97], [0.0, 6.45, 20.97], [1.25, 1.98, 21.11], [-1.25, 10.91, 21.11], [1.25, 8.43, 21.11], [-1.25, 4.46, 21.11], [0.0, 9.67, 22.62], [3.43, 4.79, 22.62], [-3.43, 8.11, 22.62], [0.0, 3.22, 22.62], [-3.02, 4.79, 22.62], [3.02, 8.11, 22.62], [-1.25, 10.84, 24.21], [1.23, 1.93, 24.05], [-1.24, 4.5, 24.1], [1.23, 8.49, 24.21], [0.03, 12.81, 24.28], [-0.04, 6.51, 24.3], [-2.03, 7.68, 24.59], [1.95, 5.29, 24.32], [4.49, 7.61, 24.33], [-4.4, 5.2, 24.58], [3.22, 6.44, 25.87], [1.51, 3.49, 25.7], [-1.46, 9.39, 26.09], [-3.2, 6.42, 26.19], [1.48, 9.93, 26.1], [-1.53, 2.94, 25.77], [1.94, 5.2, 27.34], [-1.99, 7.62, 27.88], [-4.44, 5.16, 27.81], [4.46, 7.69, 27.36], [-0.05, 12.91, 27.72], [-0.01, 6.41, 27.64], [1.44, 1.78, 27.22], [-1.25, 10.9, 28.11], [1.11, 8.5, 28.03], [-1.19, 4.32, 27.57], [3.14, 3.24, 28.06], [0.26, 2.98, 28.82], [3.28, 9.57, 28.18], [4.69, 7.12, 40.96], [2.54, 7.13, 41.13], [2.54, 7.12, 38.98], [4.69, 7.12, 39.0], [4.68, 7.13, 36.9], [2.54, 7.13, 36.88], [2.54, 7.12, 34.78], [4.69, 7.12, 34.82], [4.7, 7.11, 32.72], [2.54, 7.13, 32.67], [2.57, 7.12, 30.69], [4.68, 7.12, 30.63], [0.39, 2.82, 40.96], [-1.76, 2.83, 41.13], [-1.76, 2.83, 38.98], [0.39, 2.83, 39.0], [0.39, 2.83, 36.9], [-1.76, 2.83, 36.88], [-1.77, 2.83, 34.8], [0.39, 2.83, 34.82], [0.38, 2.83, 32.74], [-1.77, 2.83, 32.68], [-1.79, 2.86, 30.66], [0.41, 2.8, 30.78], [2.54, 4.97, 40.96], [0.39, 4.98, 41.13], [0.39, 4.97, 38.98], [2.54, 4.97, 39.0], [2.54, 4.98, 36.9], [0.39, 4.98, 36.88], [0.39, 4.99, 34.79], [2.54, 4.98, 34.82], [2.56, 4.96, 32.72], [0.39, 5.0, 32.68], [0.38, 5.07, 30.68], [2.53, 5.0, 30.65], [0.39, 11.42, 40.96], [4.69, 4.98, 41.13], [4.69, 4.97, 38.98], [0.39, 11.42, 39.0], [0.39, 11.42, 36.9], [4.69, 4.98, 36.88], [4.68, 4.98, 34.8], [0.39, 11.42, 34.82], [0.37, 11.39, 32.72], [4.69, 4.97, 32.65], [4.71, 4.91, 30.52], [0.4, 11.42, 30.66], [-3.91, 7.12, 40.96], [0.39, 0.68, 41.13], [0.39, 0.68, 38.98], [-3.91, 7.12, 39.0], [-3.91, 7.13, 36.9], [0.39, 0.68, 36.88], [0.38, 0.66, 34.79], [-3.91, 7.13, 34.82], [-3.91, 7.12, 32.72], [0.39, 0.66, 32.68], [0.38, 0.62, 30.67], [-3.93, 7.13, 30.62], [-1.76, 9.27, 40.96], [2.54, 2.83, 41.13], [2.54, 2.83, 38.98], [-1.76, 9.27, 39.0], [-1.76, 9.28, 36.9], [2.54, 2.83, 36.88], [2.55, 2.83, 34.8], [-1.76, 9.27, 34.82], [-1.74, 9.28, 32.72], [2.55, 2.82, 32.69], [2.56, 2.8, 30.66], [-1.76, 9.25, 30.68], [2.54, 9.27, 40.96], [0.39, 9.27, 41.13], [0.39, 9.27, 38.98], [2.54, 9.27, 39.0], [2.54, 9.28, 36.9], [0.39, 9.27, 36.88], [0.39, 9.27, 34.78], [2.54, 9.28, 34.82], [2.53, 9.3, 32.73], [0.39, 9.27, 32.64], [0.39, 9.26, 30.56], [2.55, 9.27, 30.68], [-1.76, 4.97, 40.96], [-3.91, 4.98, 41.13], [-3.91, 4.97, 38.98], [-1.76, 4.97, 39.0], [-1.76, 4.98, 36.9], [-3.91, 4.98, 36.88], [-3.91, 4.98, 34.79], [-1.76, 4.98, 34.82], [-1.77, 4.98, 32.72], [-3.92, 4.98, 32.66], [-3.92, 4.99, 30.6], [-1.77, 5.0, 30.64], [0.39, 7.12, 40.96], [-1.76, 7.13, 41.13], [-1.76, 7.12, 38.98], [0.39, 7.12, 39.0], [0.39, 7.13, 36.9], [-1.76, 7.13, 36.88], [-1.76, 7.12, 34.79], [0.39, 7.13, 34.82], [0.37, 7.16, 32.73], [-1.77, 7.13, 32.66], [-1.79, 7.13, 30.6], [0.39, 7.11, 30.65]], "largest_force_eV_per_A": 0.046}, "notes_on_the_results": {"warnings": ["Alone, the slab of PdS has states deep in its gap, as a face that isn't fully reconstructed does. Its bare levels, the dipole and the work may therefore be far from a real surface's, and so may the line-up where the crystals hardly bond.", "The Fermi level has reached r²SCAN's own conduction band, whose carriers hold it back, so the barriers are less sure. The edges are read just behind the relaxed atoms.", "A negative barrier's size isn't reliable, since the edges were corrected after the charge had settled, and the k-mesh misses the band's extremum. It means that there is little or no barrier, and that the other is about the gap.", "The joined cell has rearranged, moving an atom of Pd in PdS by 2.0 Å, and another search could end elsewhere.", "Alone, the slab of PdS has rearranged, moving an atom of Pd by 2.1 Å, much as in the joined cell. Its bare levels are that slab's, and the work is measured against it."]}, "run_times": ["structure search with the learned potential PET-MAD and D3 (220 atoms): 506 s on 16 vCPUs (AMD EPYC).", "r²SCAN+rVV10 potentials and edges of a bulk crystal in our DFT code (16 atoms): 8 s on 16 vCPUs (Intel Xeon).", "HSE06 band edges of a bulk crystal in our DFT code (16 atoms): 10 s on 16 vCPUs (AMD EPYC).", "r²SCAN+rVV10 relaxation of a slab in our DFT code, 3 runs (108 to 220 atoms): 114 to 1,121 s each on 16 vCPUs (Intel Xeon).", "r²SCAN+rVV10 single point of a slab in our DFT code (220 atoms): 421 s on 60 vCPUs (AMD EPYC).", "r²SCAN+rVV10 single point of a slab in our DFT code, 2 runs (108 to 112 atoms): 203 to 396 s each on 16 vCPUs (Intel Xeon)."]}